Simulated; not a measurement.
{"series": "Adsorption of TiCl4 on hydroxylated Al₂O₃", "what_changes": "its form and face", "about": "These values are gathered from the members' own records, and the series may have further members that aren't given here. A pair of members is compared in the methods that have both. The methods disagree on it if two put it in opposite orders, each by more than any stated margin, and it's otherwise too close to tell if one is within that margin. Signs are counted likewise. A percentage is null where the mean size is within the margin. Agreement between methods doesn't show that they're right.", "quantities": [{"quantity": "adsorption energy, in eV", "methods_and_checks": ["Plane-wave PAW DFT, with one adsorbate in a periodic slab's cell. A learned potential proposed the poses, r²SCAN+rVV10 relaxed the best, and the other functionals took its lowest structure, which they relaxed again on metals and left as it was elsewhere, so another form may be lower in them. Each value is for the lowest structure found in which the adsorbate stays whole, counted from the clean slab and the free adsorbate, and is negative for binding. A member that reacted in every start, or in effect in its lowest structure, is missing. Reactions weren't searched for and no barrier was calculated, so a member with no remark on a lower product may be only metastable too. Members can also differ in their cell, as each one's coverage shows, and unlike surfaces in their slab's thickness and in how fully they're ended."], "members": [{"member": "hydroxylated α-Al₂O₃(0001), with 15.3 bridging OH per nm²", "note": "0.7 per nm²; Ti bonded to the surface's O at 2.11 Å, hydrogen-bonded; its class is unchecked against measurements", "r²SCAN+rVV10": -1.43, "rev-vdW-DF2": -1.22, "RPBE-D3": -1.16, "HSE06-D3": -1.68, "ωB97M-V": -1.47}, {"member": "hydroxylated α-Al₂O₃(1-102), with 4.1 terminal OH and 4.1 bridging OH per nm²", "note": "0.8 per nm²; Ti bonded to the surface's O at 1.91 Å, hydrogen-bonded, with 1 O–H bond of the slab opened; counted from a metastable form of the clean slab; its class is unchecked against measurements", "r²SCAN+rVV10": -2.59, "rev-vdW-DF2": -2.12, "RPBE-D3": -2.11, "HSE06-D3": -2.86, "ωB97M-V": -2.67}, {"member": "amorphous Al₂O₃ with 7.2 OH per nm²", "note": "0.9 per nm²; Ti bonded to the surface's O at 2.12 Å, reaching below the outermost atoms; counted from a metastable form of the clean slab; its class is unchecked against measurements", "r²SCAN+rVV10": -1.6, "rev-vdW-DF2": -1.27, "RPBE-D3": -1.27, "HSE06-D3": -1.75, "ωB97M-V": -1.71}], "agreement": {"margin": 0.05, "all methods": {"on_each_member's_sign": {"agree": 3, "disagree": 0}, "on_each_pair's_order": {"agree": 2, "disagree": 0, "too_close_to_tell": 1}}, "rev-vdW-DF2 against r²SCAN+rVV10": {"on_each_member's_sign": {"agree": 3, "disagree": 0}, "on_each_pair's_order": {"agree": 2, "disagree": 0, "too_close_to_tell": 1}, "mean_difference": 0.337, "mean_absolute_difference_as_percent_of_the_mean_size": 18.0, "mean_absolute_difference_in_changes_between_members_as_percent_of_their_mean_size": 22.4}, "RPBE-D3 against r²SCAN+rVV10": {"on_each_member's_sign": {"agree": 3, "disagree": 0}, "on_each_pair's_order": {"agree": 3, "disagree": 0}, "mean_difference": 0.36, "mean_absolute_difference_as_percent_of_the_mean_size": 19.2, "mean_absolute_difference_in_changes_between_members_as_percent_of_their_mean_size": 18.1}, "HSE06-D3 against r²SCAN+rVV10": {"on_each_member's_sign": {"agree": 3, "disagree": 0}, "on_each_pair's_order": {"agree": 3, "disagree": 0}, "mean_difference": -0.223, "mean_absolute_difference_as_percent_of_the_mean_size": 11.9, "mean_absolute_difference_in_changes_between_members_as_percent_of_their_mean_size": 10.3}, "ωB97M-V against r²SCAN+rVV10": {"on_each_member's_sign": {"agree": 3, "disagree": 0}, "on_each_pair's_order": {"agree": 3, "disagree": 0}, "mean_difference": -0.0767, "mean_absolute_difference_as_percent_of_the_mean_size": 4.1, "mean_absolute_difference_in_changes_between_members_as_percent_of_their_mean_size": 6.0}}}]}